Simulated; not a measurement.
{"series": "Core-level shifts of the host's atoms around a guest on a site of Se next to P on a site of Se in bulk 2H-WSe₂", "what_changes": "the guest and the charge, and with them at times the shape or the kind of site", "about": "These values are gathered from the members' own records, and the series may have further members that aren't given here. A pair of members is compared in the methods that have both. The methods disagree on it if two put it in opposite orders, each by more than any stated margin, and it's otherwise too close to tell if one is within that margin. Signs are counted likewise. A percentage is null where the mean size is within the margin. Agreement between methods doesn't show that they're right.", "quantities": [{"quantity": "the W 4f shift of the defect's own W, or else of the one whose bonds it changes most, or if our count of bonds finds none, of the one within 5.5 Å that has the largest initial-state shift, against its own site in the perfect crystal (or, if it's on none, the mean of the sites), in eV", "methods_and_checks": ["Each is a ΔSCF shift in VASP, with a whole core hole, on r²SCAN's structure in a cell of 120 sites, and is positive for a higher binding energy. A small v is a vacancy. This method missed its lab check: r²SCAN's shifts of hosts' atoms were a mean 56% off those measured for the same bonds at surfaces, at interfaces and in films, mostly too large at charged defects and too small at neutral ones, and its shifts of guests were 89% off. That of Si–H in silicon had the wrong sign, and no metal's line was checked."], "members": [{"member": "Cl_Se–P_Se(0)", "note": "The W is on or near a site of its own, 2.4 Å from the nearest part of the defect, and has 1 P at 2.43 Å, 1 Cl at 2.47 Å and 4 Se at 2.51 to 2.54 Å.", "r²SCAN": 0.07, "HSE06": 0.07, "PBEsol": 0.07}, {"member": "N_Se–P_Se(0)", "note": "The W is on or near a site of its own, 2.0 Å from the nearest part of the defect, and has 1 N at 1.98 Å, 1 P at 2.43 Å and 4 Se at 2.55 to 2.58 Å.", "r²SCAN": -0.01, "HSE06": 0.05, "PBEsol": -0.02}, {"member": "O_Se–P_Se(-1)", "note": "The W is on or near a site of its own, 2.1 Å from the nearest part of the defect, and has 1 O at 2.07 Å, 1 P at 2.44 Å and 4 Se at 2.52 to 2.56 Å.", "r²SCAN": -0.32, "HSE06": -0.32, "PBEsol": -0.31}], "agreement": {"margin": 0.1, "all methods": {"on_each_member's_sign": {"agree": 1, "disagree": 0, "too_close_to_tell": 2}, "on_each_pair's_order": {"agree": 2, "disagree": 0, "too_close_to_tell": 1}}, "HSE06 against r²SCAN": {"on_each_member's_sign": {"agree": 1, "disagree": 0, "too_close_to_tell": 2}, "on_each_pair's_order": {"agree": 2, "disagree": 0, "too_close_to_tell": 1}, "mean_difference": 0.02, "mean_absolute_difference_as_percent_of_the_mean_size": 15.0, "mean_absolute_difference_in_changes_between_members_as_percent_of_their_mean_size": 15.4}, "PBEsol against r²SCAN": {"on_each_member's_sign": {"agree": 1, "disagree": 0, "too_close_to_tell": 2}, "on_each_pair's_order": {"agree": 2, "disagree": 0, "too_close_to_tell": 1}, "mean_difference": 0.0, "mean_absolute_difference_as_percent_of_the_mean_size": 5.0, "mean_absolute_difference_in_changes_between_members_as_percent_of_their_mean_size": 5.1}}}]}